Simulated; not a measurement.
{"formula": "CaP2N4", "space_group": "Cc", "property": "band gap", "method": {"name": "HSE06, without phonons or spin–orbit coupling, but for the values that name the coupling", "program": "dft"}, "notes": ["Coordinates of k are in the reciprocal axes of the conventional cell."], "caution": "The crystal's structure or ground state is in some doubt; see the notes after the results.", "structure": {"cell": {"a": 6.896, "b": 11.502, "c": 5.325, "beta": 129.46}, "sites": [["Ca", "4a", 0, 0.1299, 0], ["P", "4a", 0.0099, 0.4793, 0.1313], ["P", "4a", 0.3095, 0.1853, 0.7864], ["N", "4a", 0.0294, 0.2367, 0.591], ["N", "4a", 0.1848, 0.492, 0.0233], ["N", "4a", 0.2685, 0.0626, 0.9044], ["N", "4a", 0.3978, 0.1561, 0.5649]], "relaxed_in": "r²SCAN", "starting_structure": "a guess, made by putting other elements into another crystal's structure, and relaxing or resizing it with learned potentials"}, "values": {"band_gap_eV": 5.0, "gap_type": "indirect", "valence_top_at": "zone-boundary point k = (0, 1, 0)", "conduction_bottom_at": "Γ", "least_direct_gap_eV": 5.22, "least_direct_gap_at": "Γ", "band_gap_with_spin_orbit_eV": 5.0}, "ground_state": {"method": "r²SCAN", "program": "dft", "energy_above_hull_meV_per_atom": 77, "band_gap_eV": 4.08, "magnetic_order": "none"}, "notes_on_the_results": {"notes": ["Spin–orbit coupling doesn't change the gap in r²SCAN on this structure, and so is taken not to change HSE06's.", "The remaining notes are on the crystal's structure and ground state.", "The crystal lies 77 meV per atom above another structure of this formula, one from our own calculations in space group Ama2."], "on_the_method": {"known_error": "In our tests on crystals other than halides to which it gave 4 to 6 eV, HSE06 missed 14 measured band gaps by 0.4 eV on average, nearly always too narrow, and 28 edges of absorption by as much, either way."}}, "run_times": {"this_property": ["HSE06 single point with band energies (14 atoms, 45 k-points, bands at 6 k-points): 20 s on 16 vCPUs (AMD EPYC).", "r²SCAN+SOC single point with band energies (14 atoms, 60 k-points, with a search for the band edges over many further k-points): 30 s on 16 vCPUs (AMD EPYC).", "Together these used 13 vCPU-minutes.", "Of these, the runs added for a study of the band edges with spin–orbit coupling (methods run: r²SCAN+SOC) used 8.0 vCPU-minutes.", "A calculation may also rest on runs that weren't added for it."]}}